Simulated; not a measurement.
{"property": "nucleation of a metal on a surface: a small cluster, flat against heaped", "metal": "Al", "atoms": 6, "substrate": "4H-SiC(0001), with one H on each top Si atom", "series": ["Al clusters on 4H-SiC(0001), with one H on each top Si atom, by the number of atoms", "Clusters of 6 atoms on 4H-SiC(0001), with one H on each top Si atom, by the metal", "Clusters of 6 Al atoms, by the substrate"], "slab": "The slab was cut from the bulk crystal, with 4 bilayers and an H-capped back. The lowest bilayer and its H are held. Its cell has 120 atoms. It ends on a hexagonally stacked bilayer, which is one of this polytype's two sorts of terrace.", "method": "Plane-wave PAW DFT, with a dipole correction, a 2×2 k-mesh and 0.03 eV of Gaussian smearing, from which the energies are extrapolated to none. r²SCAN+rVV10 (cutoff 510 eV) chose the structures. PBEsol (510 eV) and rev-vdW-DF2 (510 eV) relaxed those again wherever they give a value, with no wider search. All are on r²SCAN+rVV10's lattice. HSE06+D3(BJ) (510 eV) gives single points on r²SCAN+rVV10's structures. In the DFT code each final energy had a search for lower electronic states with collinear spins, which doesn't try every magnetic order. There is no spin–orbit, zero-point or thermal term, and no vibrations were calculated. The free atom is in each method's lowest state, which needn't be the real atom's.", "search": "The learned potentials PET-MAD-S v1.6.0 and PET-OMat-S v1.0.0 (with D3) and a third one relaxed 490 random, grown and altered starts, and any that split or came within 4.3 Å of its periodic image was dropped. r²SCAN+rVV10 at 450 eV on a 1×1 k-mesh shifted off Γ began to relax 20 of their low structures, and went on with 8, of which 3 had the full settings. A potential also chose some of the relaxations' steps, but every structure here ends on DFT's own forces (at most 0.06 eV/Å, or 0.08 in the other relaxed methods). In PBEsol the lone adatom is a lower one, at another site or spin than the one that is printed, from a separate search for its diffusion in the same cell. The clusters had no such search, so that is left out of the agreement on the binding's sign.", "definitions": "A cluster is heaped if an atom sits on top of others, or stands over 1.2 Å above one and clearly further from the slab, so an upright one counts. Any other is called flat, and can be tilted, puckered or even three-dimensional. Either may be a saddle. One under which a bond of the slab has parted counts apart, as reacted. Reactions, alloying and defects weren't searched for. But for their difference, the energies are of the lower of flat and heaped, and a positive binding is a gain.", "known_errors": "This method missed our own marks against measurements. In r²SCAN+rVV10, dimers' binding on metals had a median error of 47% (0.09 eV; always guessing the measured median gives 34%), too strong in 6 of 14, with the right sign in 10 of 11 changes over 0.1 eV. Lone atoms' binding, nearly all on metals, had a median error of 26% (0.53 eV; always guessing the measured median gives 15%), too strong in 21 of 26, with the right sign in 48 of 62 changes over 0.1 eV. Whether the flat cluster of six is the lower gave the observed wetting in 50 of 59 pairs, and wrongly said 'wets' in 9 and 'does not wet' in 0, while guessing that metals alone are wetted gets 50. No nitride, silica or passivated face was among these. A search of twice the effort from another seed, on 25 random pairs of this sort, ended over 0.1 eV lower for 8 of 129 structures and as much higher for 1 (by at most 1.2 eV, or 11% of that one's binding against free atoms). It found 6 forms that the first hadn't, and missed 3. With a denser mesh (and a metal one layer thicker) or a wider sheet, the binding per atom of 12 clusters of four against free atoms moved by at most 0.09 eV (2%). Heaped less flat moved by at most 0.11 eV (10% of its mean size), but for one case whose new search missed the lowest heap, by 2.0 eV.", "doubts": ["Some of these results are doubtful; see the notes after them."], "energies_eV": {"heaped less flat, for the whole cluster (positive if flat is lower)": {"r²SCAN+rVV10": -1.01, "PBEsol": -1.37, "rev-vdW-DF2": -0.8, "HSE06+D3(BJ)": -0.79}, "binding per atom, against lone adatoms": {"r²SCAN+rVV10": 1.87, "PBEsol": 1.68, "rev-vdW-DF2": 1.61, "HSE06+D3(BJ)": 1.59}, "binding of the last atom, against a lone adatom": {"r²SCAN+rVV10": 2.95, "PBEsol": 2.92, "rev-vdW-DF2": 2.57}, "energy per atom over the bulk metal": {"r²SCAN+rVV10": 1.57, "PBEsol": 1.51, "rev-vdW-DF2": 1.34}, "binding per atom, against free atoms": {"r²SCAN+rVV10": 2.17, "PBEsol": 2.3, "rev-vdW-DF2": 2.01, "HSE06+D3(BJ)": 2.13}, "binding against two clusters, of 4 and 2 atoms": {"r²SCAN+rVV10": 3.81, "PBEsol": 3.81, "rev-vdW-DF2": 3.24, "HSE06+D3(BJ)": 2.9}, "binding against two clusters, of 3 and 3 atoms": {"r²SCAN+rVV10": 4.09, "PBEsol": 4.41, "rev-vdW-DF2": 3.83}}, "agreement_on_the_sign": {"heaped less flat, for the whole cluster (positive if flat is lower)": "all 4 methods agree", "binding per atom, against lone adatoms": "all 3 methods agree"}, "structures_in_r²SCAN+rVV10": {"surface_cell_ang": [[10.65, 0.0], [-5.33, 9.22]], "flat": {"shape": "planar", "raised_atoms": 0, "distances_between_neighbours_ang": [2.57, 2.57, 2.57, 2.67, 2.67, 2.69, 2.69, 2.7, 2.7], "each_atom's_nearest_in_the_slab_ang": ["H 3.42", "H 3.43", "H 3.44", "H 2.68", "H 2.75", "H 2.68"], "heights_over_the_clean_slab's_highest_atom_but_H_ang": [4.56, 4.56, 4.56, 4.18, 4.24, 4.17], "largest_move_of_a_slab_atom_but_H_ang": 0.01, "bader_charge_e": 0.12, "atoms'_Hirshfeld_moments_muB": [-0.1, -0.1, 0.2, 0.0, 0.1, -0.1], "moment_of_the_cell_muB": 0.0, "highest_filled_and_lowest_empty_level_on_the_mesh_from_the_vacuum_eV": [-4.33, -3.72], "binding_within_the_cluster_lifted_off_and_frozen_eV": 11.32, "binding_of_that_frozen_cluster_to_the_slab_eV": 0.68, "distance_to_its_periodic_image_ang": 5.3, "atoms_from_its_middle_ang": ["Al 1.28 0.74 0.18", "Al 0.00 -1.48 0.18", "Al -1.28 0.74 0.18", "Al 0.01 3.08 -0.20", "Al 2.65 -1.53 -0.14", "Al -2.66 -1.54 -0.21"], "nearest_slab_atoms_ang": ["H -2.62 -1.52 -2.89", "H 0.02 3.07 -2.89", "H 2.67 -1.52 -2.89"]}, "heaped": {"shape": "three-dimensional", "raised_atoms": 3, "distances_between_neighbours_ang": [2.55, 2.55, 2.56, 2.56, 2.57, 2.57, 2.85, 2.87, 2.88, 2.88, 2.89, 2.91], "each_atom's_nearest_in_the_slab_ang": ["H 2.77, H 2.90", "H 2.76, H 2.89", "H 4.55", "H 4.56", "H 2.78, H 2.90", "H 4.56"], "heights_over_the_clean_slab's_highest_atom_but_H_ang": [3.87, 3.86, 5.81, 5.82, 3.88, 5.83], "largest_move_of_a_slab_atom_but_H_ang": 0.01, "bader_charge_e": 0.1, "atoms'_Hirshfeld_moments_muB": [0.1, 0.0, -0.1, 0.1, -0.1, 0.0], "moment_of_the_cell_muB": 0.0, "highest_filled_and_lowest_empty_level_on_the_mesh_from_the_vacuum_eV": [-4.84, -3.87], "binding_within_the_cluster_lifted_off_and_frozen_eV": 12.48, "binding_of_that_frozen_cluster_to_the_slab_eV": 0.53, "distance_to_its_periodic_image_ang": 7.7, "atoms_from_its_middle_ang": ["Al 0.07 1.67 -0.97", "Al 1.40 -0.92 -0.98", "Al 1.48 0.74 0.97", "Al -0.07 -1.65 0.98", "Al -1.49 -0.75 -0.97", "Al -1.39 0.91 0.98"], "nearest_slab_atoms_ang": ["H 2.66 -1.54 -3.36", "H -0.01 3.07 -3.36", "H -2.67 -1.54 -3.35", "H 0.00 -0.01 -3.34"]}}, "states_in_HSE06+D3(BJ)": {"flat": {"moment_of_the_cell_muB": 0.0, "highest_filled_and_lowest_empty_level_on_the_mesh_from_the_vacuum_eV": [-4.47, -3.62]}, "heaped": {"moment_of_the_cell_muB": 0.0, "highest_filled_and_lowest_empty_level_on_the_mesh_from_the_vacuum_eV": [-4.92, -3.69]}, "clean slab": {"band_edges_from_the_vacuum_on_a_3x3_mesh_through_Gamma_eV": [-6.5, -3.08]}, "D3's_part_of_heaped_less_flat_which_can_jump_with_coordination_eV": 0.33}, "lone_adatom": {"binding_against_the_free_atom_eV": {"r²SCAN+rVV10": 0.3, "PBEsol": 0.62, "rev-vdW-DF2": 0.4, "HSE06+D3(BJ)": 0.55}, "in_r²SCAN+rVV10": {"each_atom's_nearest_in_the_slab_ang": ["H 2.26, H 2.34"], "heights_over_the_clean_slab's_highest_atom_but_H_ang": [3.25], "largest_move_of_a_slab_atom_but_H_ang": 0.03, "bader_charge_e": 0.25, "atoms'_Hirshfeld_moments_muB": [0.6], "moment_of_the_cell_muB": 0.9, "work_function_eV": 3.28}}, "free_atom's_unpaired_electrons": {"r²SCAN+rVV10": 1.0, "PBEsol": 1.0, "rev-vdW-DF2": 1.0, "HSE06+D3(BJ)": 1.0}, "bulk_metal_cohesive_energy_eV": {"r²SCAN+rVV10": 3.74, "PBEsol": 3.81, "rev-vdW-DF2": 3.35}, "clean_slab_in_r²SCAN+rVV10": {"band_edges_from_the_vacuum_on_a_3x3_mesh_through_Gamma_eV": [-6.13, -3.29]}, "other_runs": "Those of the lone adatom, the clean slab and the other references are in this pair's record of two atoms, and each smaller cluster's in its own.", "notes_on_the_results": {"doubts": ["The lone adatom is only metastable. A separate search found one that stretches or opens a bond of the surface, and is more strongly bound by 0.71 eV in r²SCAN+rVV10 (70% of its binding), 0.38 eV in PBEsol (38% of its binding) and 0.47 eV in rev-vdW-DF2 (54% of its binding).", "With 4, 5 and 6 Al a learned potential gave a lower structure that came too near its periodic image, such as an endless chain, so a larger cell may hold a lower and longer shape.", "With 5 Al a reacted structure lies lower in r²SCAN+rVV10, so the intact ones that the energies use are only metastable."]}, "run_times": ["relaxations with a learned potential, and not DFT, 5 runs (126 atoms): 1 to 25 s each on one shared H100.", "search for a cluster's structures on the learned potential PET-MAD-S v1.6.0 (126 atoms): 680 s on 8 vCPUs (AMD EPYC).", "search for a cluster's structures on the learned potential PET-OMat-S v1.0.0 (126 atoms): 759 s on 8 vCPUs (AMD EPYC).", "r²SCAN+rVV10 points of a first look at a cluster, in the DFT code, 9 runs (126 atoms): 66 to 246 s each on 8 vCPUs (AMD EPYC, AMD EPYC 9755, Intel Xeon).", "r²SCAN+rVV10 points of a first look at a cluster (first steps chosen on PET-MAD-S v1.6.0, corrected to them), in the DFT code, 5 runs (126 atoms): 87 to 325 s each on 8 vCPUs (AMD EPYC, AMD EPYC 9755, Intel Xeon).", "r²SCAN+rVV10 points of a first look at a cluster (first steps chosen on PET-OMat-S v1.0.0, corrected to them), in the DFT code, 6 runs (126 atoms): 61 to 332 s each on 8 vCPUs (AMD EPYC, Intel Xeon).", "r²SCAN+rVV10 points that relax a cluster, in the DFT code, 6 runs (126 atoms): 50 to 301 s each on 8 vCPUs (AMD EPYC 9755, Intel Xeon).", "r²SCAN+rVV10 points that relax a cluster (first steps chosen on PET-OMat-S v1.0.0, corrected to them), in the DFT code (126 atoms): 348 s on 8 vCPUs (Intel Xeon).", "r²SCAN+rVV10 points that relax a cluster (first steps chosen on PET-MAD-S v1.6.0, corrected to them), in the DFT code (126 atoms): 147 s on 8 vCPUs (AMD EPYC 9755).", "r²SCAN+rVV10 points that relax a cluster, with the search for lower states, in the DFT code, 3 runs (126 atoms): 508 to 2,140 s each on 16 vCPUs (Intel Xeon).", "PBEsol points that relax a cluster, with the search for lower states, in the DFT code, 2 runs (126 atoms): 138 to 271 s each on 16 vCPUs (AMD EPYC).", "rev-vdW-DF2 points that relax a cluster, with the search for lower states, in the DFT code, 2 runs (126 atoms): 359 to 402 s each on 16 vCPUs (Intel Xeon).", "HSE06+D3(BJ) single point of a cluster on its slab, with the search for lower states, in the DFT code, 2 runs (126 atoms): 2,109 to 3,455 s each on 32 vCPUs (AMD EPYC, Intel Xeon).", "r²SCAN+rVV10 single points of a cluster lifted off its slab, with the search for lower states, in the DFT code, 2 runs (6 atoms): 127 to 760 s each on 8 vCPUs (Intel Xeon)."]}